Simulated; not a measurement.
{"material": "I4/mcm Hf₂Ge(101) on R-3m RbTmO₂(10-11)", "family": "metals on semiconductors and insulators", "design": {"substrate": "RbTmO2", "film": "Hf2Ge", "fit": 1}, "method": "One abrupt interface between two stoichiometric slabs in vacuum, at 0 K, with the film strained to the substrate. Indices are on the axes of each space group's standard setting. Each crystal was relaxed beforehand in r²SCAN+rVV10 in VASP. The learned potential PET-MAD ranked its faces and endings, and with D3 chose the arrangement, and but for magnetic metals and some other magnets set the film's thinning and inner displacements and each slab's far face, which DFT holds as they are. r²SCAN+rVV10 in our DFT code (PAW, 480 eV, dipole correction) relaxed up to 6 Å on each side of the interface, and the same atoms of each slab alone, for up to three pairs of endings. The values are those of the pair with the highest work of separation less the cost of its two cuts, which is the potential's less what the bare slabs gain in DFT. Band edges are those of the unstrained bulk crystals in HSE06, plus any spin–orbit shift from r²SCAN in VASP, lined up by the atoms' potentials in each slab's middle, and followed to the interface along any field there.", "check_against_measurements": {"summary": "The barriers were compared with published measurements on 249 pairs, whatever face was measured and with a pair's two barriers related by its measured gap, and were 0.45 eV off for electrons and 0.53 for holes (root mean square), with the largest misses on wide gaps. Their differences between two substrates under one metal beat predicting none, though for electrons only narrowly without the gaps of over 5 eV, but those between two metals on one substrate didn't: they were 0.44 eV off against 0.38, though 70% of those measured at 0.2 eV or more had the right sign. The works were compared with those of 62 pairs, mostly from liquid drops on ceramics or glass and then raised by 28% (the median by which the solid metals' calculated surface energies exceed their liquids' measured surface tensions), and were 0.76 J/m² too high on average, most of all on nitrides, SiC and diamond, and their differences were worse than predicting none (1.04 against 0.54 J/m²). The dipole is unchecked. Where two metals' barriers were calculated to differ by 0.65 eV or more, the measured difference was typically a third of that, so a ranking of metals is the calculation's, and may not hold in real contacts. The 25 electron barriers that were calculated at 0.6 eV or less, with 1.5 eV or more for holes, were 0.5 eV too low on average. About a fifth of the library was added after this comparison: most of its magnets, ordered alloys and semimetals, every crystal of over 24 atoms, and those with Pr, Nd or a noble gas. Eleven electron barriers with those metals, seven of them Cr's, were then 0.77 eV off, or 0.43 without Cr on BN, which was 2.2 eV too low. Three more were stopped unfinished.", "properties": {"electron barrier": {"bar": "missed, with an error in a change of substrate of 0.63 eV, against a bar of 0.40 and 1.31 for predicting no change", "least_change_taken_as_resolved": "0.65 eV"}, "hole barrier": {"bar": "missed, with an error in a change of substrate of 0.80 eV, against a bar of 0.40 and 1.71 for predicting no change", "least_change_taken_as_resolved": "0.8 eV"}}, "failed": {"a barrier's change between two metals on one substrate": "an error of 0.44 eV, against a bar of 0.40 and 0.38 for predicting no change", "work of separation": "an error in a change of 1.04 J/m², against a bar of 0.45 and 0.54 for predicting no change"}}, "known_limit": "Against measurements of liquid metals on crystals with a gap, this method's works of separation did worse than predicting no change. They are those of ideal, clean faces, and can be many times the measured ones, above all on diamond, SiC and nitrides. Where our DFT code holds a lanthanide's 4f shell in the core, it uses pslibrary's PAW files with an added f projector. That projector was set by agreement with VASP, so a repeat in VASP isn't wholly independent.", "warnings": ["The 4f electrons of Tm are held in the core, as for a trivalent atom, by pslibrary's PAW files with an added f projector that was set by agreement with VASP.", "Nothing tests how far the two crystals would react in time, or whether this interface could be grown. Other faces, endings or oxygen contents can give very different values."], "caution": "Some of these results are doubtful; see the notes after them.", "substrate": {"formula": "RbTmO2", "space_group": "R-3m", "lattice_lengths_A": [3.403, 3.403, 19.381], "face": "(10-11)", "cells_in_the_ending": 2, "outer_planes_before_relaxing": "Rb, O₂ at 0.7 Å, Tm₂ at 1.5 Å, O₂ at 2.3 Å", "on_the_relaxed_bare_face": "each element's outermost atom lies at a depth of 0.0 Å for Rb, 1.5 Å for O and 2.3 Å for Tm", "hse06_gap_eV": 5.12, "r2scan_rvv10_gap_without_spin_orbit_coupling_eV": 4.12, "spin_orbit_coupling_included": true, "bare_ionisation_energy_eV": 3.86, "bare_electron_affinity_eV": -1.25}, "film": {"formula": "Hf2Ge", "space_group": "I4/mcm", "lattice_lengths_A": [6.576, 6.576, 5.258], "face": "(101)", "cells_in_the_ending": 1, "outer_planes_before_relaxing": "Hf, Ge at 0.4 Å, Hf at 0.8 Å, Hf at 2.1 Å", "on_the_relaxed_bare_face": "each element's outermost atom lies at a depth of 0.0 Å for Hf and 0.0 Å for Ge", "note": "The lattice lengths are the unstrained crystal's, and the bare levels the strained film's.", "bare_work_function_eV": 3.61}, "fit": "3 cells of Hf₂Ge(101) on 4 of RbTmO₂(10-11), with [010] along [1-210], in 89.0 Å² and 166 atoms; the film is strained by +3.5% and +3.5% in the plane and −1.5% along its normal", "values": {"electron_barrier_eV": 0.31, "hole_barrier_eV": 4.8, "work_of_separation_J_per_m2": 1.37, "shortest_distance_across_A": 1.96, "interface_dipole_eV": 4.56}, "standard_errors": {"electron_barrier_eV": 0.16, "hole_barrier_eV": 0.16, "interface_dipole_eV": 0.16}, "definitions": {"electron_barrier_eV": "The substrate's conduction edge less the Fermi level.", "hole_barrier_eV": "The Fermi level less the substrate's valence edge.", "work_of_separation_J_per_m2": "The energy to part the interface into two relaxed slabs, with the film still strained.", "shortest_distance_across_A": "The shortest distance between an atom of the substrate and one of the film.", "interface_dipole_eV": "How far joining raises the film's levels against the substrate's, from where a common vacuum level puts them.", "standard_errors": "Rough allowances for tied endings, a field in a slab, charge in r²SCAN's bands or a semimetal's gap on the k-mesh. They aren't statistical, and leave out the method's own error."}, "search": ["the learned potential PET-MAD, with D3's dispersion, relaxed 32 placings, and has a work of separation of 1.40 J/m² for this one", "RbTmO₂(10-11) is made neutral by a partly filled outer plane, and ends, before relaxing and in 2 cells of its face, in Rb, O₂ at 0.7 Å, Tm₂ at 1.5 Å, O₂ at 2.3 Å", "Hf₂Ge ends, before relaxing and in one cell of its face, in Hf, Ge at 0.4 Å, Hf at 0.8 Å, Hf at 2.1 Å", "the potential has no spin, and was given Y in place of Tm"], "other_endings": [], "bonding": "shortest distance across 1.96 Å (Hf–O, the film's atom first); contacts within 1.17 times their covalent radii and 0.7 Å of both atoms' shortest: Hf–O 4.5 per nm² at 1.96–2.09 Å, Ge–Rb 3.4 per nm² at 3.20–3.73 Å, Hf–Rb 4.5 per nm² at 3.25–3.88 Å, Ge–Tm 3.4 per nm² at 3.32–3.53 Å", "structure": {"cell_A": [[-6.807, 0.0, 0.0], [3.403, -13.069, 0.0], [0.0, 0.0, 48.0]], "symbols": "Rb O O Tm Tm O O Rb Rb O O Tm Tm O O Rb Rb O O Tm Tm O O Rb Rb O O Tm Tm O O Rb Rb O O Tm Tm O O Rb Rb O O Tm Tm O O Rb Rb O O Tm Tm O O Rb Rb O O Tm Tm O O Rb Rb O O Tm Tm O O Rb Rb O O Tm Tm O O Rb Rb O O Tm Tm O O Rb Rb O O Tm Tm O O Rb Rb O O Tm Tm O O Rb Rb O O Tm Tm O O Rb Hf Ge Hf Hf Ge Hf Hf Ge Hf Hf Ge Hf Hf Ge Hf Hf Ge Hf Hf Ge Hf Hf Ge Hf Hf Ge Hf Hf Ge Hf Hf Ge Hf Hf Ge Hf Hf Ge Hf Hf Ge Hf Hf Ge Hf Hf Ge Hf Hf Ge Hf Hf Ge Hf", "substrate_atoms": 112, "positions_from_the_learned_potential_A": [[-5.1, -2.05, 7.06], [-3.46, -0.78, 8.73], [0.06, -0.74, 8.7], [-0.0, -6.3, 9.6], [-3.4, -6.2, 9.68], [-5.13, -4.88, 10.38], [-1.67, -4.9, 10.39], [-3.4, -2.72, 10.79], [-0.01, -2.73, 10.73], [-1.7, -0.48, 11.69], [-5.11, -0.46, 11.72], [-5.11, -5.68, 12.52], [-1.69, -5.68, 12.53], [-3.4, -4.42, 13.33], [-0.0, -4.41, 13.34], [-1.7, -2.22, 14.03], [-5.1, -2.22, 14.03], [-5.1, -6.52, 14.68], [-1.7, -6.52, 14.68], [-3.4, -5.26, 15.48], [0.0, -5.26, 15.48], [-1.7, -4.0, 16.29], [-5.1, -4.0, 16.29], [0.0, -1.77, 16.94], [-3.4, -1.77, 16.94], [-3.4, -6.08, 17.6], [0.0, -6.08, 17.6], [-1.7, -4.82, 18.4], [-5.1, -4.82, 18.4], [-0.0, -3.56, 19.2], [-3.4, -3.56, 19.2], [-5.1, -1.33, 19.86], [-1.7, -1.33, 19.86], [-1.7, -5.63, 20.51], [-5.1, -5.63, 20.51], [0.0, -4.38, 21.31], [-3.4, -4.38, 21.31], [-5.1, -3.12, 22.12], [-1.7, -3.12, 22.12], [-3.4, -0.89, 22.77], [0.0, -0.89, 22.77], [0.02, -5.24, 23.49], [-3.36, -5.21, 23.51], [-5.1, -3.94, 24.24], [-1.63, -3.96, 24.25], [-3.35, -2.65, 25.23], [0.04, -2.72, 25.23], [-1.58, -0.46, 25.66], [-5.16, -0.51, 26.12], [-5.03, -4.84, 26.28], [-1.59, -4.82, 26.5], [-3.37, -3.77, 27.09], [0.09, -3.52, 27.37], [-0.05, -1.4, 28.11], [-4.88, -3.52, 28.57], [-2.36, -6.89, 28.56], [-3.4, -8.58, 7.06], [-1.76, -7.31, 8.73], [1.76, -7.28, 8.7], [1.7, -12.84, 9.6], [-1.7, -12.73, 9.68], [-3.43, -11.42, 10.38], [0.03, -11.44, 10.39], [-1.7, -9.25, 10.79], [1.69, -9.26, 10.73], [0.0, -7.02, 11.69], [-3.41, -7.0, 11.72], [-3.41, -12.21, 12.52], [0.01, -12.21, 12.53], [-1.7, -10.95, 13.33], [1.7, -10.95, 13.34], [0.0, -8.75, 14.03], [-3.4, -8.75, 14.03], [-3.4, -13.05, 14.68], [0.0, -13.05, 14.68], [-1.7, -11.8, 15.48], [1.7, -11.8, 15.48], [-0.0, -10.54, 16.29], [-3.4, -10.54, 16.29], [1.7, -8.31, 16.94], [-1.7, -8.31, 16.94], [-1.7, -12.61, 17.6], [1.7, -12.61, 17.6], [0.0, -11.35, 18.4], [-3.4, -11.35, 18.4], [1.7, -10.09, 19.2], [-1.7, -10.09, 19.2], [-3.4, -7.86, 19.86], [0.0, -7.86, 19.86], [0.0, -12.17, 20.51], [-3.4, -12.17, 20.51], [1.7, -10.91, 21.31], [-1.7, -10.91, 21.31], [-3.4, -9.65, 22.12], [-0.0, -9.65, 22.12], [-1.7, -7.42, 22.77], [1.7, -7.42, 22.77], [1.66, -11.74, 23.52], [-1.73, -11.76, 23.54], [-3.43, -10.49, 24.3], [-0.06, -10.48, 24.31], [-1.76, -9.29, 25.35], [1.64, -9.16, 25.23], [0.07, -7.0, 26.23], [-3.41, -7.02, 25.58], [-3.58, -11.32, 26.42], [-0.01, -11.39, 26.51], [-1.83, -10.39, 27.41], [1.6, -10.04, 27.24], [-0.26, -9.0, 28.27], [-3.55, -9.49, 28.63], [-2.62, -0.05, 28.54], [-2.7, -5.63, 40.94], [-1.41, -11.78, 40.86], [-2.53, -9.21, 40.22], [-0.44, -7.43, 39.13], [-1.48, -4.7, 38.68], [-0.42, -10.74, 38.31], [-2.57, -9.12, 37.06], [-1.49, -6.46, 36.68], [0.84, -8.14, 36.26], [-0.42, -10.83, 35.01], [-1.5, -8.18, 34.64], [-0.46, -5.49, 34.27], [0.84, -8.16, 33.05], [-1.51, -9.88, 32.55], [-2.56, -7.22, 32.26], [-0.42, -5.49, 31.22], [-1.52, -11.79, 30.35], [-0.19, -8.96, 30.26], [-6.11, -1.27, 40.94], [-4.81, -7.43, 40.86], [0.88, -4.85, 40.22], [-3.84, -3.07, 39.13], [-4.89, -0.35, 38.68], [-3.83, -6.38, 38.31], [0.83, -4.76, 37.06], [-4.89, -2.1, 36.68], [-2.56, -3.79, 36.26], [-3.82, -6.49, 35.08], [-4.9, -3.8, 34.69], [-3.81, -1.13, 34.28], [-2.58, -3.82, 33.0], [-4.88, -5.55, 32.7], [0.74, -2.89, 32.35], [-3.88, -1.22, 31.29], [-4.95, -7.09, 30.54], [-4.35, -4.21, 30.31], [0.7, -9.98, 40.94], [-1.41, -3.07, 40.86], [-2.53, -0.49, 40.22], [2.96, -11.79, 39.13], [1.92, -9.06, 38.68], [-0.42, -2.03, 38.31], [-2.57, -0.41, 37.06], [1.92, -10.81, 36.68], [-2.56, -12.5, 36.26], [-0.45, -2.08, 35.08], [1.91, -12.5, 34.6], [-3.83, -9.86, 34.2], [-2.53, -12.54, 32.98], [-1.45, -1.11, 32.55], [0.85, -11.46, 32.17], [-3.74, -9.75, 30.65], [-1.77, -3.22, 30.2], [0.1, -0.91, 30.01]], "relaxed_positions_A": [[-5.1, -2.05, 7.06], [-3.46, -0.78, 8.73], [0.06, -0.74, 8.7], [-0.0, -6.3, 9.6], [-3.4, -6.2, 9.68], [-5.13, -4.88, 10.38], [-1.67, -4.9, 10.39], [-3.4, -2.72, 10.79], [-0.01, -2.73, 10.73], [-1.7, -0.48, 11.69], [-5.11, -0.46, 11.72], [-5.11, -5.68, 12.52], [-1.69, -5.68, 12.53], [-3.4, -4.42, 13.33], [-0.0, -4.41, 13.34], [-1.7, -2.22, 14.03], [-5.1, -2.22, 14.03], [-5.1, -6.52, 14.68], [-1.7, -6.52, 14.68], [-3.4, -5.26, 15.48], [0.0, -5.26, 15.48], [-1.7, -4.0, 16.29], [-5.1, -4.0, 16.29], [0.0, -1.77, 16.94], [-3.4, -1.77, 16.94], [-3.4, -6.08, 17.6], [0.0, -6.08, 17.6], [-1.7, -4.82, 18.4], [-5.1, -4.82, 18.4], [0.0, -3.56, 19.2], [-3.4, -3.56, 19.2], [-5.1, -1.33, 19.86], [-1.7, -1.33, 19.86], [-1.7, -5.63, 20.51], [-5.1, -5.63, 20.51], [0.0, -4.38, 21.31], [-3.4, -4.38, 21.31], [-5.1, -3.12, 22.12], [-1.7, -3.12, 22.12], [-3.4, -0.89, 22.77], [0.0, -0.89, 22.77], [0.01, -5.2, 23.42], [-3.36, -5.18, 23.43], [-5.11, -3.95, 24.18], [-1.64, -3.97, 24.21], [-3.37, -2.7, 25.14], [0.04, -2.76, 25.1], [-1.56, -0.49, 25.6], [-5.13, -0.52, 26.09], [-5.02, -4.85, 26.15], [-1.62, -4.78, 26.35], [-3.39, -3.78, 26.97], [0.08, -3.52, 27.23], [-0.09, -1.47, 27.91], [-4.94, -3.56, 28.41], [-2.3, -6.85, 28.47], [-3.4, -8.58, 7.06], [-1.76, -7.31, 8.73], [1.76, -7.28, 8.7], [1.7, -12.84, 9.6], [-1.7, -12.73, 9.68], [-3.43, -11.42, 10.38], [0.03, -11.44, 10.39], [-1.7, -9.25, 10.79], [1.69, -9.26, 10.73], [0.0, -7.02, 11.69], [-3.41, -7.0, 11.72], [-3.41, -12.21, 12.52], [0.01, -12.21, 12.53], [-1.7, -10.95, 13.33], [1.7, -10.95, 13.34], [0.0, -8.75, 14.03], [-3.4, -8.75, 14.03], [-3.4, -13.05, 14.68], [0.0, -13.05, 14.68], [-1.7, -11.8, 15.48], [1.7, -11.8, 15.48], [0.0, -10.54, 16.29], [-3.4, -10.54, 16.29], [1.7, -8.31, 16.94], [-1.7, -8.31, 16.94], [-1.7, -12.61, 17.6], [1.7, -12.61, 17.6], [0.0, -11.35, 18.4], [-3.4, -11.35, 18.4], [1.7, -10.09, 19.2], [-1.7, -10.09, 19.2], [-3.4, -7.86, 19.86], [0.0, -7.86, 19.86], [0.0, -12.17, 20.51], [-3.4, -12.17, 20.51], [1.7, -10.91, 21.31], [-1.7, -10.91, 21.31], [-3.4, -9.65, 22.12], [0.0, -9.65, 22.12], [-1.7, -7.42, 22.77], [1.7, -7.42, 22.77], [1.67, -11.71, 23.44], [-1.73, -11.72, 23.45], [-3.42, -10.5, 24.24], [-0.05, -10.49, 24.25], [-1.76, -9.31, 25.21], [1.65, -9.21, 25.14], [0.07, -7.01, 26.15], [-3.43, -7.05, 25.56], [-3.55, -11.33, 26.28], [0.0, -11.37, 26.35], [-1.82, -10.36, 27.24], [1.63, -10.09, 27.11], [-0.22, -9.07, 28.06], [-3.49, -9.45, 28.38], [-2.57, 0.03, 28.45], [-2.71, -5.65, 40.79], [-1.41, -11.81, 40.71], [-2.54, -9.23, 40.07], [-0.45, -7.46, 38.99], [-1.49, -4.73, 38.54], [-0.43, -10.77, 38.16], [-2.58, -9.15, 36.91], [-1.5, -6.48, 36.53], [0.83, -8.17, 36.12], [-0.45, -10.87, 34.85], [-1.51, -8.22, 34.48], [-0.48, -5.52, 34.12], [0.82, -8.18, 32.88], [-1.54, -9.92, 32.36], [-2.55, -7.22, 32.11], [-0.43, -5.5, 31.07], [-1.53, -11.8, 30.21], [-0.16, -9.04, 30.07], [-6.11, -1.3, 40.79], [-4.82, -7.46, 40.71], [0.87, -4.88, 40.07], [-3.85, -3.1, 38.99], [-4.89, -0.37, 38.54], [-3.84, -6.41, 38.16], [0.82, -4.79, 36.91], [-4.9, -2.13, 36.53], [-2.57, -3.82, 36.12], [-3.83, -6.53, 34.9], [-4.91, -3.83, 34.54], [-3.83, -1.15, 34.13], [-2.61, -3.85, 32.87], [-4.89, -5.59, 32.54], [0.74, -2.93, 32.2], [-3.92, -1.23, 31.12], [-4.96, -7.12, 30.37], [-4.36, -4.24, 30.16], [0.69, -10.01, 40.79], [-1.41, -3.1, 40.71], [-2.54, -0.52, 40.07], [2.95, -11.81, 38.99], [1.91, -9.09, 38.54], [-0.43, -2.05, 38.16], [-2.58, -0.44, 36.91], [1.91, -10.84, 36.53], [-2.57, -12.53, 36.12], [-0.46, -2.11, 34.93], [1.9, -12.54, 34.43], [-3.84, -9.88, 34.05], [-2.56, -12.57, 32.82], [-1.47, -1.12, 32.35], [0.87, -11.47, 32.0], [-3.74, -9.72, 30.44], [-1.78, -3.24, 30.06], [0.13, -0.97, 29.83]], "largest_force_eV_per_A": 0.069}, "notes_on_the_results": {"warnings": ["The slab of RbTmO₂ carries a field, by which its levels are put 1.07 eV lower at the interface than in its middle. The values are less sure for that.", "Alone, the slab of RbTmO₂ has states deep in its gap, as a face that isn't fully reconstructed does. Its bare levels, the dipole and the work may therefore be far from a real surface's, and so may the line-up where the crystals hardly bond.", "The joined cell has rearranged, moving an atom of O in RbTmO₂ by 1.8 Å, and another search could end elsewhere.", "The crystals have begun to react or mix, and the values include that. These atoms have lost at least half of their shortest bonds to their own crystal, and are bonded to the other: 1 O of RbTmO₂ (from Tm to Hf).", "Alone, the slab of RbTmO₂ has rearranged, moving an atom of Rb by 1.2 Å. Its bare levels are that slab's, and the work is measured against it."]}, "run_times": ["structure search with the learned potential PET-MAD and D3 (166 atoms): 425 s on 16 vCPUs (AMD EPYC).", "r²SCAN+rVV10 potentials and edges of a bulk crystal in our DFT code (4 atoms): 5 s on 16 vCPUs (AMD EPYC).", "HSE06 band edges of a bulk crystal in our DFT code (4 atoms): 40 s on 16 vCPUs (AMD EPYC).", "r²SCAN+rVV10 relaxation of a slab in our DFT code, 2 runs (166 atoms): 3,803 to 25,451 s each on 16 vCPUs (AMD EPYC, Intel Xeon).", "r²SCAN+rVV10 single point of a slab in our DFT code (166 atoms): 6,868 s on 60 vCPUs (Intel Xeon).", "r²SCAN+rVV10 relaxation of a slab in our DFT code, 2 runs (54 to 112 atoms): 195 to 355 s each on 16 vCPUs (Intel Xeon).", "r²SCAN+rVV10 single point of a slab in our DFT code, 2 runs (54 to 112 atoms): 177 to 323 s each on 16 vCPUs (AMD EPYC)."]}